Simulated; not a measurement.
{"formula": "Li2Pd(IO3)6", "space_group": "P3", "property": "orbital make-up of the electronic states", "method": {"name": "r²SCAN, with Löwdin's projections of the states", "program": "our DFT code", "known_error": "In our tests on 61 crystals, our DFT code and VASP agreed within 0.05 eV on a centre and 1 point on a share nine times in ten, but another choice of orbitals often changes a share by 10 to 60% of itself, and typically moves a centre by 0.1 eV, or by 0.3 for an early metal's d and 0.7 for a metal's p."}, "notes": ["Our DFT code projects the states on free atoms' orbitals, made orthogonal by Löwdin's method, and our own script averages over energy, so counts and shares are approximate.", "A shell's centre is the mean energy of the middle 80% of its filled states, over all its element's atoms, and its marks are the means around their 10% and 90% points. Its count includes its share of the bonds, so a formally empty shell has one too.", "What a shell has below the lowest energy that is counted, as in the 2s bands of N, O and F, is left out, so its count can be short.", "Energies are from the valence-band top, and states are counted down to −12 eV. A shell may have gaps between its marks, so its centre is a mean and needn't be a level. Weight in a distant band can pull a mark far out, and the centre too.", "The shares of the highest filled and the lowest empty state are means over any states that are degenerate with them. Those within 0.3 eV can differ, since a flatter band nearby can outweigh that state.", "The rest of the states lies in shells that aren't named, such as most elements' outer s, or in no orbital, as between the atoms. Most metals' empty p shells aren't projected on, so their neighbours' counts and shares take in part of that weight.", "These states are calculated without spin–orbit coupling, which would split I 5p.", "The remaining notes are on the crystal's structure and ground state.", "In our tests on compounds of Rh, Ir, Pd, Pt or Au with oxygen or a halogen, the gap in r²SCAN was typically 30 to 50% narrower than HSE06's, which may itself be too wide."], "structure": {"cell": {"a": 9.272, "c": 5.272}, "sites": [["Li", "1a", 0, 0, 0], ["Li", "1b", "1/3", "2/3", 0.4562], ["Pd", "1c", "2/3", "1/3", 0.551], ["I", "3d", 0.0063, 0.3609, 0.9126], ["I", "3d", 0.3057, 0.3021, 0.4242], ["O", "3d", 0.0568, 0.2149, 0.7749], ["O", "3d", 0.1137, 0.5343, 0.6997], ["O", "3d", 0.1715, 0.7231, 0.2347], ["O", "3d", 0.2192, 0.123, 0.2186], ["O", "3d", 0.4637, 0.2089, 0.7636], ["O", "3d", 0.5299, 0.3875, 0.322]], "relaxed_in": "r²SCAN", "starting_structure": "a guess, made by putting other elements into another crystal's structure, and relaxing or resizing it with learned potentials"}, "values": {"filled_shells": {"Pd 4d": {"electrons_per_atom": 7.9, "centre_eV": -3.76, "lower_mark_eV": -6.6, "upper_mark_eV": -0.6}, "I 5p": {"electrons_per_atom": 2.2, "centre_eV": -5.06, "lower_mark_eV": -7.5, "upper_mark_eV": -2.1}, "O 2p": {"electrons_per_atom": 4.9, "centre_eV": -2.46, "lower_mark_eV": -5.9, "upper_mark_eV": -0.6}}, "shares_within_0.3_eV_of_the_valence_band_top_percent": {"O 2p": 75, "Pd 4d": 9, "I 5p": 6, "the rest": 10}, "shares_within_0.3_eV_of_the_conduction_band_bottom_percent": {"O 2p": 45, "Pd 4d": 38, "I 5p": 7, "the rest": 10}, "shares_of_the_highest_filled_state_percent": {"O 2p": 73, "Pd 4d": 13, "I 5p": 5, "the rest": 9}, "shares_of_the_lowest_empty_state_percent": {"O 2p": 43, "Pd 4d": 39, "I 5p": 8, "the rest": 10}}, "ground_state": {"method": "r²SCAN", "program": "our DFT code", "energy_above_hull_meV_per_atom": 0, "magnetic_order": "none"}, "run_times": {"this_property": ["Our DFT code, r²SCAN single point with density of states (27 atoms, 45 k-points, 539-point k-mesh for the density of states): 2.0 min on 16 vCPUs (Intel Xeon)."]}}